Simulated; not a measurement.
{"material": "I4₁/amd MoB(001) on P-3m1 ZrS₂(0001)", "family": "metals on semiconductors and insulators", "design": {"substrate": "ZrS2", "film": "MoB", "fit": 1}, "method": "One abrupt interface between two stoichiometric slabs in vacuum, at 0 K, with the film strained to the substrate. Indices are on the axes of each space group's standard setting. Each crystal was relaxed beforehand in r²SCAN+rVV10 in VASP. The learned potential PET-MAD ranked its faces and endings, and with D3 chose the arrangement, and but for magnetic metals and some other magnets set the film's thinning and inner displacements and each slab's far face, which DFT holds as they are. r²SCAN+rVV10 in our DFT code (PAW, 480 eV, dipole correction) relaxed up to 6 Å on each side of the interface, and the same atoms of each slab alone, for up to three pairs of endings. The values are those of the pair with the highest work of separation less the cost of its two cuts, which is the potential's less what the bare slabs gain in DFT. Band edges are those of the unstrained bulk crystals in HSE06, plus any spin–orbit shift from r²SCAN in VASP, lined up by the atoms' potentials in each slab's middle, and followed to the interface along any field there.", "check_against_measurements": {"summary": "The barriers were compared with published measurements on 249 pairs, whatever face was measured and with a pair's two barriers related by its measured gap, and were 0.45 eV off for electrons and 0.53 for holes (root mean square), with the largest misses on wide gaps. Their differences between two substrates under one metal beat predicting none, though for electrons only narrowly without the gaps of over 5 eV, but those between two metals on one substrate didn't: they were 0.44 eV off against 0.38, though 70% of those measured at 0.2 eV or more had the right sign. The works were compared with those of 62 pairs, mostly from liquid drops on ceramics or glass and then raised by 28% (the median by which the solid metals' calculated surface energies exceed their liquids' measured surface tensions), and were 0.76 J/m² too high on average, most of all on nitrides, SiC and diamond, and their differences were worse than predicting none (1.04 against 0.54 J/m²). The dipole is unchecked. Where two metals' barriers were calculated to differ by 0.65 eV or more, the measured difference was typically a third of that, so a ranking of metals is the calculation's, and may not hold in real contacts. The 25 electron barriers that were calculated at 0.6 eV or less, with 1.5 eV or more for holes, were 0.5 eV too low on average. About a fifth of the library was added after this comparison: most of its magnets, ordered alloys and semimetals, every crystal of over 24 atoms, and those with Pr, Nd or a noble gas. Eleven electron barriers with those metals, seven of them Cr's, were then 0.77 eV off, or 0.43 without Cr on BN, which was 2.2 eV too low. Three more were stopped unfinished.", "properties": {"electron barrier": {"bar": "missed, with an error in a change of substrate of 0.63 eV, against a bar of 0.40 and 1.31 for predicting no change", "least_change_taken_as_resolved": "0.65 eV"}, "hole barrier": {"bar": "missed, with an error in a change of substrate of 0.80 eV, against a bar of 0.40 and 1.71 for predicting no change", "least_change_taken_as_resolved": "0.8 eV"}}, "failed": {"a barrier's change between two metals on one substrate": "an error of 0.44 eV, against a bar of 0.40 and 0.38 for predicting no change", "work of separation": "an error in a change of 1.04 J/m², against a bar of 0.45 and 0.54 for predicting no change"}}, "known_limit": "Against measurements of liquid metals on crystals with a gap, this method's works of separation did worse than predicting no change. They are those of ideal, clean faces, and can be many times the measured ones, above all on diamond, SiC and nitrides.", "warnings": ["Nothing tests how far the two crystals would react in time, or whether this interface could be grown. Other faces, endings or oxygen contents can give very different values."], "caution": "Some of these results are doubtful; see the notes after them.", "substrate": {"formula": "ZrS2", "space_group": "P-3m1", "lattice_lengths_A": [3.678, 3.678, 5.856], "face": "(0001)", "cells_in_the_ending": 1, "outer_planes_before_relaxing": "S, Zr at 1.4 Å, S at 2.9 Å", "on_the_relaxed_bare_face": "each element's outermost atom lies at a depth of 0.0 Å for S and 1.4 Å for Zr", "hse06_gap_eV": 1.67, "r2scan_rvv10_gap_without_spin_orbit_coupling_eV": 1.17, "spin_orbit_coupling_included": true, "bare_ionisation_energy_eV": 6.84, "bare_electron_affinity_eV": 5.17}, "film": {"formula": "MoB", "space_group": "I4_1/amd", "lattice_lengths_A": [3.115, 3.115, 16.951], "face": "(001)", "cells_in_the_ending": 1, "outer_planes_before_relaxing": "B, Mo at 0.7 Å, Mo at 2.5 Å", "on_the_relaxed_bare_face": "each element's outermost atom lies at a depth of 0.0 Å for B and 0.4 Å for Mo", "note": "The lattice lengths are the unstrained crystal's, and the bare levels the strained film's.", "bare_work_function_eV": 4.7}, "fit": "6 cells of MoB(001) on 5 of ZrS₂(0001), with [100] along [1-100], in 58.6 Å² and 132 atoms; the film is strained by +2.2% and −1.6% in the plane and −0.1% along its normal", "values": {"electron_barrier_eV": 0.21, "hole_barrier_eV": 1.46, "work_of_separation_J_per_m2": 1.01, "shortest_distance_across_A": 2.54, "interface_dipole_eV": -0.68}, "standard_errors": {"electron_barrier_eV": 0.2, "hole_barrier_eV": 0.2, "interface_dipole_eV": 0.2}, "definitions": {"electron_barrier_eV": "The substrate's conduction edge less the Fermi level.", "hole_barrier_eV": "The Fermi level less the substrate's valence edge.", "work_of_separation_J_per_m2": "The energy to part the interface into two relaxed slabs, with the film still strained.", "shortest_distance_across_A": "The shortest distance between an atom of the substrate and one of the film.", "interface_dipole_eV": "How far joining raises the film's levels against the substrate's, from where a common vacuum level puts them.", "standard_errors": "Rough allowances for tied endings, a field in a slab, charge in r²SCAN's bands or a semimetal's gap on the k-mesh. They aren't statistical, and leave out the method's own error."}, "search": ["the learned potential PET-MAD, with D3's dispersion, relaxed 32 placings, and has a work of separation of 1.00 J/m² for this one", "ZrS₂ ends, before relaxing and in one cell of its face, in S, Zr at 1.4 Å, S at 2.9 Å", "MoB ends, before relaxing and in one cell of its face, in B, Mo at 0.7 Å, Mo at 2.5 Å"], "other_endings": [], "bonding": "shortest distance across 2.54 Å (Mo–S, the film's atom first); contacts within 1.17 times their covalent radii and 0.7 Å of both atoms' shortest: Mo–S 8.5 per nm² at 2.54–2.91 Å", "structure": {"cell_A": [[0.0, 6.37, 0.0], [-9.195, -3.185, 0.0], [0.0, 0.0, 48.0]], "symbols": "S Zr S S Zr S S Zr S S Zr S S Zr S S Zr S S Zr S S Zr S S Zr S S Zr S S Zr S S Zr S S Zr S S Zr S S Zr S S Zr S S Zr S S Zr S S Zr S S Zr S B Mo Mo B B Mo Mo B B Mo Mo B B Mo Mo B B Mo Mo B B Mo Mo B B Mo Mo B B Mo Mo B B Mo Mo B B Mo Mo B B Mo Mo B B Mo Mo B B Mo Mo B B Mo Mo B B Mo Mo B B Mo Mo B B Mo Mo B B Mo Mo B", "substrate_atoms": 60, "positions_from_the_learned_potential_A": [[-5.52, 1.05, 7.16], [-7.36, -0.01, 8.6], [-7.36, 2.12, 10.03], [-5.52, 1.06, 12.95], [-7.36, -0.0, 14.39], [-7.36, 2.12, 15.83], [-5.52, 1.06, 18.81], [-7.36, -0.0, 20.25], [-7.36, 2.12, 21.69], [-5.54, 1.12, 24.57], [-7.39, 0.02, 25.91], [-7.54, 2.08, 27.53], [-1.84, 1.05, 7.16], [-3.68, -0.01, 8.6], [-3.68, 2.12, 10.03], [-1.84, 1.06, 12.95], [-3.68, -0.0, 14.39], [-3.68, 2.12, 15.83], [-1.84, 1.06, 18.81], [-3.68, -0.0, 20.25], [-3.68, 2.12, 21.69], [-1.83, 1.11, 24.57], [-3.69, -0.0, 25.89], [-3.66, 2.05, 27.55], [-3.68, 4.24, 7.16], [-5.52, 3.17, 8.6], [-5.52, -1.07, 10.03], [-3.68, 4.25, 12.95], [-5.52, 3.19, 14.39], [-5.52, -1.06, 15.83], [-3.68, 4.25, 18.81], [-5.52, 3.19, 20.25], [-5.52, -1.06, 21.69], [-3.7, 4.17, 24.61], [-5.52, 3.18, 26.09], [-5.48, -1.01, 27.48], [-7.36, -2.13, 7.16], [-0.0, 6.36, 8.6], [-0.0, 2.12, 10.03], [-7.36, -2.12, 12.95], [0.0, 0.0, 14.39], [0.0, 2.12, 15.83], [-7.36, -2.12, 18.81], [0.0, 0.0, 20.25], [0.0, 2.12, 21.69], [-7.32, -2.16, 24.58], [-0.01, 0.0, 25.94], [-9.02, -1.09, 27.52], [-0.0, 4.24, 7.16], [-1.84, 3.17, 8.6], [-1.84, 5.3, 10.03], [0.0, 4.25, 12.95], [-1.84, 3.19, 14.39], [-1.84, 5.31, 15.83], [0.0, 4.25, 18.81], [-1.84, 3.19, 20.25], [-1.84, 5.31, 21.69], [-0.07, 4.22, 24.57], [-1.86, 3.17, 26.09], [-1.96, 5.35, 27.49], [-0.73, 0.55, 40.84], [-2.26, 2.14, 40.52], [-0.73, 0.54, 38.62], [-2.27, 2.14, 37.99], [-0.73, 2.14, 36.93], [-2.26, 3.73, 36.22], [-0.73, 2.14, 34.44], [-2.26, 3.73, 33.75], [-8.4, -1.05, 32.7], [-0.73, 3.74, 32.02], [-8.45, -1.06, 30.02], [-0.74, 3.74, 29.83], [-0.73, 3.73, 40.84], [-2.26, 5.32, 40.52], [-0.73, 3.73, 38.62], [-2.27, 5.32, 37.99], [-0.73, 5.32, 36.93], [-2.26, 0.55, 36.22], [-0.73, 5.32, 34.45], [-2.26, 0.55, 33.75], [-8.39, 2.14, 32.69], [-0.73, 0.54, 32.03], [-8.33, 2.13, 30.04], [-0.74, 0.54, 29.84], [-3.79, 0.55, 40.84], [-5.33, 2.14, 40.52], [-3.8, 0.54, 38.62], [-5.33, 2.14, 37.99], [-3.8, 2.14, 36.93], [-5.33, 3.73, 36.22], [-3.8, 2.14, 34.44], [-5.33, 3.73, 33.75], [-2.26, 2.14, 32.67], [-3.79, 3.76, 32.04], [-2.32, 2.14, 30.07], [-3.8, 3.76, 29.88], [-3.79, 3.73, 40.84], [-5.33, -1.05, 40.52], [-3.8, 3.73, 38.62], [-5.33, -1.05, 37.99], [-3.8, -1.05, 36.93], [-5.33, 0.55, 36.22], [-3.79, -1.04, 34.46], [-5.33, 0.55, 33.75], [-2.26, 5.32, 32.71], [-3.79, 0.52, 32.04], [-2.23, 5.33, 30.0], [-3.8, 0.53, 29.85], [-6.86, 0.55, 40.84], [-8.39, 2.14, 40.52], [-6.86, 0.54, 38.62], [-8.4, 2.14, 37.99], [-6.86, 2.14, 36.93], [-8.39, -2.64, 36.22], [-6.86, 2.14, 34.44], [-8.4, -2.64, 33.74], [-5.33, 2.14, 32.67], [-6.86, 3.75, 32.03], [-5.31, 2.14, 30.14], [-6.86, 3.74, 29.84], [-6.86, 3.73, 40.84], [-8.39, -1.05, 40.52], [-6.86, 3.73, 38.62], [-8.4, -1.05, 37.99], [-6.86, -1.05, 36.93], [-8.39, 0.55, 36.22], [-6.87, -1.05, 34.45], [-8.4, 0.55, 33.74], [-5.33, -1.05, 32.72], [-6.87, 0.53, 32.03], [-5.35, -1.04, 29.99], [-6.86, 0.54, 29.85]], "relaxed_positions_A": [[-5.52, 1.05, 7.16], [-7.36, -0.01, 8.6], [-7.36, 2.12, 10.03], [-5.52, 1.06, 12.95], [-7.36, 0.0, 14.39], [-7.36, 2.12, 15.83], [-5.52, 1.06, 18.81], [-7.36, 0.0, 20.25], [-7.36, 2.12, 21.69], [-5.53, 1.12, 24.6], [-7.36, 0.01, 25.95], [-7.53, 2.1, 27.53], [-1.84, 1.05, 7.16], [-3.68, -0.01, 8.6], [-3.68, 2.12, 10.03], [-1.84, 1.06, 12.95], [-3.68, 0.0, 14.39], [-3.68, 2.12, 15.83], [-1.84, 1.06, 18.81], [-3.68, 0.0, 20.25], [-3.68, 2.12, 21.69], [-1.85, 1.1, 24.59], [-3.69, -0.01, 25.93], [-3.65, 2.07, 27.57], [-3.68, 4.24, 7.16], [-5.52, 3.17, 8.6], [-5.52, -1.07, 10.03], [-3.68, 4.25, 12.95], [-5.52, 3.19, 14.39], [-5.52, -1.06, 15.83], [-3.68, 4.25, 18.81], [-5.52, 3.19, 20.25], [-5.52, -1.06, 21.69], [-3.7, 4.18, 24.63], [-5.52, 3.18, 26.14], [-5.49, -1.01, 27.52], [-7.36, -2.13, 7.16], [-0.0, 6.36, 8.6], [-0.0, 2.12, 10.03], [-7.36, -2.12, 12.95], [0.0, 0.0, 14.39], [0.0, 2.12, 15.83], [-7.36, -2.12, 18.81], [0.0, 0.0, 20.25], [0.0, 2.12, 21.69], [-7.32, -2.16, 24.62], [-0.03, 0.01, 25.97], [-9.05, -1.08, 27.52], [-0.0, 4.24, 7.16], [-1.84, 3.17, 8.6], [-1.84, 5.3, 10.03], [0.0, 4.25, 12.95], [-1.84, 3.19, 14.39], [-1.84, 5.31, 15.83], [0.0, 4.25, 18.81], [-1.84, 3.19, 20.25], [-1.84, 5.31, 21.69], [-0.05, 4.22, 24.6], [-1.86, 3.19, 26.11], [-1.94, 5.34, 27.52], [-0.73, 0.55, 40.87], [-2.26, 2.14, 40.55], [-0.73, 0.55, 38.64], [-2.26, 2.14, 38.02], [-0.73, 2.14, 36.95], [-2.26, 3.73, 36.25], [-0.73, 2.14, 34.48], [-2.26, 3.73, 33.77], [-8.4, -1.04, 32.7], [-0.73, 3.74, 32.05], [-8.45, -1.05, 30.07], [-0.73, 3.74, 29.84], [-0.73, 3.74, 40.87], [-2.26, 5.33, 40.55], [-0.73, 3.73, 38.64], [-2.26, 5.32, 38.02], [-0.73, 5.33, 36.95], [-2.26, 0.55, 36.25], [-0.73, 5.33, 34.48], [-2.26, 0.55, 33.77], [-8.38, 2.14, 32.7], [-0.73, 0.54, 32.05], [-8.33, 2.13, 30.09], [-0.73, 0.55, 29.84], [-3.79, 0.55, 40.87], [-5.33, 2.14, 40.55], [-3.79, 0.55, 38.64], [-5.33, 2.14, 38.02], [-3.8, 2.14, 36.95], [-5.33, 3.73, 36.25], [-3.8, 2.14, 34.48], [-5.33, 3.73, 33.77], [-2.27, 2.14, 32.7], [-3.79, 3.76, 32.07], [-2.3, 2.15, 30.15], [-3.8, 3.75, 29.87], [-3.79, 3.74, 40.87], [-5.33, -1.04, 40.55], [-3.79, 3.73, 38.64], [-5.33, -1.05, 38.02], [-3.8, -1.04, 36.95], [-5.33, 0.55, 36.25], [-3.79, -1.04, 34.49], [-5.33, 0.55, 33.77], [-2.25, 5.33, 32.72], [-3.79, 0.53, 32.07], [-2.23, 5.33, 30.06], [-3.8, 0.54, 29.87], [-6.86, 0.55, 40.87], [-8.39, 2.14, 40.55], [-6.86, 0.55, 38.64], [-8.39, 2.14, 38.02], [-6.86, 2.14, 36.95], [-8.39, -2.64, 36.25], [-6.86, 2.14, 34.48], [-8.39, -2.64, 33.77], [-5.32, 2.14, 32.7], [-6.86, 3.75, 32.06], [-5.31, 2.15, 30.19], [-6.86, 3.74, 29.85], [-6.86, 3.74, 40.87], [-8.39, -1.04, 40.55], [-6.86, 3.73, 38.64], [-8.39, -1.05, 38.02], [-6.86, -1.04, 36.95], [-8.39, 0.55, 36.25], [-6.86, -1.04, 34.48], [-8.39, 0.55, 33.77], [-5.33, -1.04, 32.72], [-6.86, 0.54, 32.06], [-5.34, -1.04, 30.06], [-6.85, 0.55, 29.85]], "largest_force_eV_per_A": 0.066}, "notes_on_the_results": {"warnings": ["The Fermi level has reached r²SCAN's own conduction band, whose carriers hold it back, so the barriers are less sure. The edges are read just behind the relaxed atoms."]}, "run_times": ["structure search with the learned potential PET-MAD and D3 (132 atoms): 182 s on 16 vCPUs (AMD EPYC).", "r²SCAN+rVV10 potentials and edges of a bulk crystal in our DFT code (3 atoms): 11 s on 16 vCPUs (Intel Xeon).", "HSE06 band edges of a bulk crystal in our DFT code (3 atoms): 8 s on 16 vCPUs (AMD EPYC).", "r²SCAN+rVV10 relaxation of a slab in our DFT code, 3 runs (60 to 132 atoms): 48 to 669 s each on 16 vCPUs (Intel Xeon).", "r²SCAN+rVV10 single point of a slab in our DFT code, 3 runs (60 to 132 atoms): 33 to 323 s each on 16 vCPUs (AMD EPYC, Intel Xeon)."]}